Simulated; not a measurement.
{"material": "I-42d CuPN₂(110) on P-3m1 ZrSe₂(0001)", "family": "junctions of semiconductors and insulators", "design": {"substrate": "ZrSe2", "film": "CuPN2", "fit": 1}, "method": "One abrupt interface between two stoichiometric slabs in vacuum, at 0 K, with the film strained to the substrate. Indices are on the axes of each space group's standard setting. Each crystal was relaxed beforehand in r²SCAN+rVV10 in VASP. The learned potential PET-MAD ranked its faces and endings, and with D3 chose the arrangement, and but for magnetic metals and some other magnets set the film's thinning and inner displacements and each slab's far face, which DFT holds as they are. r²SCAN+rVV10 in our DFT code (PAW, 480 eV, dipole correction) relaxed up to 6 Å on each side of the interface, and the same atoms of each slab alone, for up to three pairs of endings. The values are those of the pair with the highest work of separation less the cost of its two cuts, which is the potential's less what the bare slabs gain in DFT. Band edges are those of the unstrained bulk crystals in HSE06, plus any spin–orbit shift from r²SCAN in VASP, lined up by the atoms' potentials in each slab's middle, and followed to the interface along any field there.", "check_against_measurements": {"summary": "The valence offsets were compared with published measurements on 103 pairs, whatever face was measured, and the conduction offsets on 40, many of them derived from measured gaps. They were 0.91 and 0.93 eV off (root mean square). Half of the valence offsets were within 0.38 eV, but 19 missed by over 1 eV, and the worst by 3.9 eV. Sorted afterwards, those with a face that is said to be made neutral by a partly filled plane, or with a warning of a field, did no better than predicting no change, and those with a gap of over 6 eV were about 1.2 eV off. The work and the dipole are unchecked. About a fifth of the library was added after this comparison: most of its magnets, ordered alloys and semimetals, every crystal of over 24 atoms, and those with Pr, Nd or a noble gas.", "properties": {"valence offset": {"bar": "missed, with a mean error in a change of 0.92 eV, against a bar of 0.35 and 1.76 for predicting no change", "least_change_taken_as_resolved": "0.95 eV"}, "conduction offset": {"bar": "missed, with a mean error in a change of 0.70 eV, against a bar of 0.35 and 1.42 for predicting no change", "least_change_taken_as_resolved": "0.95 eV"}}}, "known_limit": "Our DFT code often warns that a k-mesh, which is shifted off Γ, lacks the crystal's symmetry. For 107 bulk crystals with that warning, the HSE06 gaps were within 0.1 eV of VASP's. Its effect on the slabs is untested.", "warnings": ["Nothing tests how far the two crystals would react in time, or whether this interface could be grown. Other faces, endings or oxygen contents can give very different values."], "substrate": {"formula": "ZrSe2", "space_group": "P-3m1", "lattice_lengths_A": [3.796, 3.796, 6.192], "face": "(0001)", "cells_in_the_ending": 1, "outer_planes_before_relaxing": "Se, Zr at 1.6 Å", "on_the_relaxed_bare_face": "each element's outermost atom lies at a depth of 0.0 Å for Se and 1.6 Å for Zr", "hse06_gap_eV": 0.85, "r2scan_rvv10_gap_without_spin_orbit_coupling_eV": 0.6, "spin_orbit_coupling_included": true, "bare_ionisation_energy_eV": 5.94, "bare_electron_affinity_eV": 5.1}, "film": {"formula": "CuPN2", "space_group": "I-42d", "lattice_lengths_A": [4.45, 4.45, 7.667], "face": "(110)", "cells_in_the_ending": 1, "outer_planes_before_relaxing": "CuPN, N at 0.5 Å, CuPN at 1.8 Å, N at 2.1 Å", "on_the_relaxed_bare_face": "each element's outermost atom lies at a depth of 0.0 Å for N, 0.2 Å for Cu and 0.8 Å for P", "note": "The lattice lengths are the unstrained crystal's, and the bare levels the strained film's.", "hse06_gap_eV": 3.29, "r2scan_rvv10_gap_without_spin_orbit_coupling_eV": 2.12, "spin_orbit_coupling_included": true, "bare_ionisation_energy_eV": 6.47, "bare_electron_affinity_eV": 3.18}, "fit": "2 cells of CuPN₂(110) on 4 of ZrSe₂(0001), with [1-10] along [1-100], in 49.9 Å² and 144 atoms; the film is strained by +4.5% and −1.0% in the plane and −0.5% along its normal", "values": {"valence_offset_eV": -0.44, "conduction_offset_eV": 2.0, "work_of_separation_J_per_m2": 0.51, "shortest_distance_across_A": 2.47, "interface_dipole_eV": 0.09, "alignment": "straddling (type I), with the lower conduction edge in ZrSe₂ and the higher valence edge in ZrSe₂"}, "standard_errors": {}, "definitions": {"valence_offset_eV": "The film's valence edge less the substrate's.", "conduction_offset_eV": "The film's conduction edge less the substrate's.", "work_of_separation_J_per_m2": "The energy to part the interface into two relaxed slabs, with the film still strained.", "shortest_distance_across_A": "The shortest distance between an atom of the substrate and one of the film.", "interface_dipole_eV": "How far joining raises the film's levels against the substrate's, from where a common vacuum level puts them."}, "search": ["the learned potential PET-MAD, with D3's dispersion, relaxed 32 placings, and has a work of separation of 0.55 J/m² for this one", "ZrSe₂ ends, before relaxing and in one cell of its face, in Se, Zr at 1.6 Å", "CuPN₂ ends, before relaxing and in one cell of its face, in CuPN, N at 0.5 Å, CuPN at 1.8 Å, N at 2.1 Å"], "other_endings": [], "bonding": "shortest distance across 2.47 Å (Cu–Se, the film's atom first); contacts within 1.17 times their covalent radii and 0.7 Å of both atoms' shortest: Cu–Se 4.0 per nm² at 2.47–2.49 Å", "structure": {"cell_A": [[0.0, 6.575, 0.0], [-7.592, 0.0, 0.0], [0.0, 0.0, 56.0]], "symbols": "Se Zr Se Se Zr Se Se Zr Se Se Zr Se Se Zr Se Se Zr Se Se Zr Se Se Zr Se Se Zr Se Se Zr Se Se Zr Se Se Zr Se Se Zr Se Se Zr Se Se Zr Se Se Zr Se N Cu P N N Cu P N N Cu P N N Cu P N N Cu P N N Cu P N N Cu P N N Cu P N N Cu P N N Cu P N N Cu P N N Cu P N N Cu P N N Cu P N N Cu P N N Cu P N N Cu P N N Cu P N N Cu P N N Cu P N N Cu P N N Cu P N N Cu P N N Cu P N", "substrate_atoms": 48, "positions_from_the_learned_potential_A": [[-1.9, 1.1, 7.0], [-3.8, 6.57, 8.56], [-3.8, 2.19, 10.12], [-1.9, 1.1, 13.14], [-3.8, 0.0, 14.7], [-3.8, 2.19, 16.27], [-1.9, 1.1, 19.33], [-3.8, 0.0, 20.9], [-3.8, 2.19, 22.46], [-1.92, 1.09, 25.47], [-3.79, 6.54, 27.06], [-3.78, 2.18, 28.59], [-3.79, 4.38, 7.0], [-5.7, 3.28, 8.56], [-5.7, 5.48, 10.12], [-3.8, 4.38, 13.14], [-5.69, 3.29, 14.7], [-5.69, 5.48, 16.27], [-3.8, 4.38, 19.33], [-5.69, 3.29, 20.9], [-5.69, 5.48, 22.46], [-3.81, 4.39, 25.48], [-5.72, 3.28, 27.03], [-5.71, 5.46, 28.66], [-5.69, 1.1, 7.0], [-0.0, 6.57, 8.56], [-0.0, 2.19, 10.12], [-5.69, 1.1, 13.14], [0.0, 0.0, 14.7], [-0.0, 2.19, 16.27], [-5.69, 1.1, 19.33], [0.0, 0.0, 20.9], [-0.0, 2.19, 22.46], [-5.66, 1.09, 25.49], [-0.01, 0.02, 27.0], [-0.02, 2.21, 28.54], [-7.59, 4.38, 7.0], [-1.9, 3.28, 8.56], [-1.9, 5.48, 10.12], [-0.0, 4.38, 13.14], [-1.9, 3.29, 14.7], [-1.9, 5.48, 16.27], [-0.0, 4.38, 19.33], [-1.9, 3.29, 20.9], [-1.9, 5.48, 22.46], [-7.57, 4.4, 25.45], [-1.88, 3.31, 26.99], [-1.87, 5.49, 28.6], [-1.44, 5.82, 49.0], [-1.0, 3.98, 48.69], [-0.94, 0.49, 48.23], [-5.33, 5.31, 48.32], [-3.35, 3.8, 47.32], [-2.47, 5.76, 47.21], [-6.3, 5.67, 47.04], [-3.46, 1.07, 46.78], [-5.33, 5.98, 45.72], [-0.61, 0.75, 45.5], [-0.62, 4.06, 45.48], [-1.57, 5.4, 45.25], [-3.45, 0.47, 44.17], [-6.3, 5.7, 43.94], [-2.52, 5.7, 43.93], [-3.44, 4.36, 43.66], [-1.55, 6.0, 42.64], [-0.6, 4.05, 42.36], [-0.62, 0.77, 42.37], [-5.36, 5.39, 42.11], [-3.46, 3.75, 41.06], [-2.5, 5.7, 40.81], [-6.32, 5.7, 40.8], [-3.44, 1.07, 40.53], [-5.34, 6.0, 39.51], [-0.6, 0.76, 39.23], [-0.62, 4.06, 39.24], [-1.56, 5.39, 38.98], [-3.46, 0.46, 37.93], [-6.3, 5.7, 37.68], [-2.52, 5.7, 37.67], [-3.44, 4.36, 37.4], [-1.55, 6.0, 36.38], [-0.6, 4.07, 36.11], [-0.63, 0.78, 36.11], [-5.36, 5.41, 35.88], [-3.46, 3.76, 34.8], [-2.49, 5.7, 34.52], [-6.32, 5.71, 34.56], [-3.42, 1.06, 34.32], [-5.36, 6.01, 33.29], [-0.59, 0.83, 32.87], [-0.61, 4.03, 32.98], [-1.44, 5.45, 32.68], [-3.46, 0.38, 31.72], [-3.19, 2.28, 30.98], [-2.85, 5.43, 31.81], [-3.44, 4.18, 31.14], [-5.23, 2.53, 49.0], [-4.8, 0.69, 48.69], [-4.73, 3.78, 48.23], [-1.54, 2.02, 48.32], [-7.14, 0.51, 47.32], [-6.27, 2.48, 47.21], [-2.5, 2.39, 47.04], [-7.26, 4.35, 46.78], [-1.53, 2.69, 45.72], [-4.4, 4.04, 45.5], [-4.42, 0.77, 45.48], [-5.37, 2.11, 45.25], [-7.25, 3.76, 44.17], [-2.5, 2.41, 43.94], [-6.32, 2.41, 43.93], [-7.24, 1.07, 43.66], [-5.34, 2.71, 42.64], [-4.4, 0.76, 42.36], [-4.42, 4.06, 42.37], [-1.56, 2.1, 42.11], [-7.26, 0.46, 41.06], [-6.3, 2.41, 40.81], [-2.52, 2.41, 40.8], [-7.24, 4.36, 40.53], [-1.55, 2.71, 39.51], [-4.4, 4.05, 39.23], [-4.42, 0.77, 39.24], [-5.36, 2.1, 38.98], [-7.26, 3.75, 37.93], [-2.5, 2.41, 37.68], [-6.32, 2.41, 37.67], [-7.24, 1.07, 37.4], [-5.34, 2.71, 36.38], [-4.4, 0.78, 36.11], [-4.42, 4.07, 36.11], [-1.56, 2.13, 35.88], [-7.27, 0.48, 34.8], [-6.31, 2.42, 34.54], [-2.51, 2.42, 34.55], [-7.24, 4.35, 34.31], [-1.56, 2.72, 33.27], [-4.38, 4.13, 32.92], [-4.4, 0.74, 33.01], [-5.23, 2.16, 32.74], [-7.23, 3.64, 31.7], [-6.64, 5.51, 30.99], [-6.63, 2.11, 31.85], [-7.12, 0.83, 31.15]], "relaxed_positions_A": [[-1.9, 1.1, 7.0], [-3.8, 6.57, 8.56], [-3.8, 2.19, 10.12], [-1.9, 1.1, 13.14], [-3.8, 0.0, 14.7], [-3.8, 2.19, 16.27], [-1.9, 1.1, 19.33], [-3.8, 0.0, 20.9], [-3.8, 2.19, 22.46], [-1.93, 1.07, 25.47], [-3.8, 6.55, 27.07], [-3.78, 2.17, 28.6], [-3.79, 4.38, 7.0], [-5.7, 3.28, 8.56], [-5.7, 5.48, 10.12], [-3.8, 4.38, 13.14], [-5.69, 3.29, 14.7], [-5.69, 5.48, 16.27], [-3.8, 4.38, 19.33], [-5.69, 3.29, 20.9], [-5.69, 5.48, 22.46], [-3.82, 4.38, 25.48], [-5.71, 3.27, 27.06], [-5.72, 5.46, 28.66], [-5.69, 1.1, 7.0], [-0.0, 6.57, 8.56], [-0.0, 2.19, 10.12], [-5.69, 1.1, 13.14], [0.0, 0.0, 14.7], [0.0, 2.19, 16.27], [-5.69, 1.1, 19.33], [0.0, 0.0, 20.9], [0.0, 2.19, 22.46], [-5.67, 1.08, 25.49], [-0.01, 0.01, 26.99], [-0.03, 2.19, 28.54], [-7.59, 4.38, 7.0], [-1.9, 3.28, 8.56], [-1.9, 5.48, 10.12], [0.0, 4.38, 13.14], [-1.9, 3.29, 14.7], [-1.9, 5.48, 16.27], [0.0, 4.38, 19.33], [-1.9, 3.29, 20.9], [-1.9, 5.48, 22.46], [-7.58, 4.38, 25.45], [-1.89, 3.29, 26.98], [-1.87, 5.47, 28.6], [-1.44, 5.83, 49.04], [-1.01, 3.99, 48.73], [-0.94, 0.5, 48.27], [-5.33, 5.32, 48.36], [-3.35, 3.81, 47.36], [-2.47, 5.77, 47.24], [-6.3, 5.68, 47.08], [-3.46, 1.08, 46.81], [-5.33, 5.99, 45.76], [-0.61, 0.76, 45.53], [-0.62, 4.07, 45.52], [-1.57, 5.41, 45.29], [-3.46, 0.49, 44.21], [-6.3, 5.71, 43.98], [-2.52, 5.71, 43.97], [-3.44, 4.37, 43.7], [-1.55, 6.01, 42.68], [-0.6, 4.06, 42.4], [-0.63, 0.78, 42.41], [-5.36, 5.4, 42.14], [-3.46, 3.76, 41.1], [-2.5, 5.71, 40.85], [-6.32, 5.71, 40.84], [-3.44, 1.08, 40.57], [-5.34, 6.01, 39.55], [-0.6, 0.77, 39.26], [-0.63, 4.07, 39.27], [-1.56, 5.4, 39.01], [-3.46, 0.47, 37.97], [-6.3, 5.71, 37.72], [-2.52, 5.71, 37.71], [-3.44, 4.37, 37.44], [-1.55, 6.01, 36.42], [-0.58, 4.08, 36.14], [-0.63, 0.79, 36.15], [-5.37, 5.41, 35.91], [-3.47, 3.78, 34.83], [-2.52, 5.69, 34.58], [-6.31, 5.72, 34.59], [-3.43, 1.08, 34.34], [-5.35, 6.02, 33.32], [-0.6, 0.83, 32.85], [-0.6, 4.04, 33.0], [-1.45, 5.45, 32.7], [-3.45, 0.38, 31.73], [-3.11, 2.27, 30.98], [-2.86, 5.42, 31.83], [-3.41, 4.17, 31.1], [-5.23, 2.54, 49.04], [-4.8, 0.7, 48.73], [-4.73, 3.79, 48.27], [-1.54, 2.03, 48.36], [-7.14, 0.52, 47.36], [-6.27, 2.49, 47.24], [-2.5, 2.4, 47.08], [-7.26, 4.36, 46.81], [-1.54, 2.71, 45.76], [-4.4, 4.05, 45.53], [-4.42, 0.78, 45.52], [-5.37, 2.12, 45.29], [-7.25, 3.77, 44.21], [-2.5, 2.42, 43.98], [-6.32, 2.42, 43.97], [-7.24, 1.08, 43.7], [-5.34, 2.72, 42.68], [-4.4, 0.77, 42.4], [-4.42, 4.07, 42.41], [-1.56, 2.12, 42.14], [-7.26, 0.47, 41.1], [-6.3, 2.42, 40.85], [-2.52, 2.42, 40.84], [-7.24, 4.37, 40.57], [-1.55, 2.72, 39.55], [-4.4, 4.06, 39.26], [-4.42, 0.78, 39.27], [-5.36, 2.12, 39.01], [-7.26, 3.76, 37.97], [-2.5, 2.42, 37.72], [-6.32, 2.42, 37.71], [-7.24, 1.08, 37.44], [-5.34, 2.72, 36.42], [-4.38, 0.79, 36.14], [-4.42, 4.08, 36.15], [-1.56, 2.13, 35.91], [-7.27, 0.49, 34.83], [-6.32, 2.41, 34.59], [-2.51, 2.44, 34.58], [-7.23, 4.37, 34.32], [-1.55, 2.73, 33.3], [-4.38, 4.12, 32.88], [-4.4, 0.75, 33.03], [-5.24, 2.16, 32.74], [-7.23, 3.65, 31.72], [-6.66, 5.52, 30.97], [-6.65, 2.11, 31.87], [-7.12, 0.83, 31.12]], "largest_force_eV_per_A": 0.028}, "run_times": ["structure search with the learned potential PET-MAD and D3 (144 atoms): 416 s on 16 vCPUs (AMD EPYC).", "r²SCAN+rVV10 potentials and edges of a bulk crystal in our DFT code, 2 runs (3 to 8 atoms): 6 s each on 16 vCPUs (AMD EPYC).", "HSE06 band edges of a bulk crystal in our DFT code, 2 runs (3 to 8 atoms): 7 to 8 s each on 16 vCPUs (AMD EPYC).", "r²SCAN+rVV10 relaxation of a slab in our DFT code, 3 runs (48 to 144 atoms): 76 to 637 s each on 16 vCPUs (Intel Xeon).", "r²SCAN+rVV10 single point of a slab in our DFT code, 3 runs (48 to 144 atoms): 53 to 516 s each on 16 vCPUs (Intel Xeon)."]}